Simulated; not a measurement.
{"title": "Ordered monolayers of R–NH₂ (R = octadecyl) on bare monoclinic ZrO₂(-111)", "method": "Plane-wave PAW DFT in VASP 6.6.1, at 0 K with no vibrations. rev-vdW-DF2 relaxed the structures, and r²SCAN+rVV10, optB88-vdW and BEEF-vdW are single points on those. The three vdW-DFs use VASP's recommended PAW datasets at 500 eV, and r²SCAN+rVV10 harder ones at 600 eV. The single points have real-space projectors, a dipole correction and on a metal a finer mesh of k-points than the relaxations. Smearing is Gaussian, of 0.15 eV on a metal and otherwise 0.03, and energies are extrapolated to none. At each density, rigid molecules with extended chains were packed from random starts, the learned potential PET-MAD-S with D3 relaxed and varied the best of those, and DFT relaxed the lowest few. The free molecule is the lowest of up to four conformers, with its chain extended. A second search on the potential began from the lowest arrangements of the heads and their protons that it had found with ethyl tails.", "known_errors": "This kind of calculation missed our marks against measured monolayers, each of which was compared at its measured density, or else at the one with the lowest energy per molecule. For 33 layers the change of work function was off by 0.5 to 0.6 eV (69 to 87%, by the functional), mostly too negative, which is about as poor as guessing one value. Only 8 of those were measured from a clean face, and there rev-vdW-DF2 was off by 0.4 eV (56%). The tilts of 22 were off by 23° (109%), mostly too large. The thicknesses of 13 were off by 18%, and the densities of 18 by 19%, both mostly too small. The energies are unchecked. A second, harder search of 55 random layers found a packing over 0.1 eV lower for 3 of them, by up to 0.3 eV (16%). It moved their changes of work function, which depend strongly on the packing, by about 0.14 eV (12%) on average, and by up to 1.6 eV. Finer k-points moved 16 layers' energies by at most 0.02 eV (0.3% on average). The layer is a perfect crystal with at most three molecules in its cell, on a flat face. So small a cell can space the heads unevenly, which overstates a layer's crowding. A real layer has disordered chains, domains and pinholes, and may rebuild the face, as thiolates do on Cu, Ag and Au by binding adatoms. The search started from the stated form of the head, with acidic protons free to move, so another form may be lower. No barrier to forming the layer, or to its falling apart, was calculated. The energies leave out the entropy that a gas loses on binding, and any solvent, so they don't by themselves say which density forms. ", "face": {"name": "bare monoclinic ZrO₂(-111)", "made": "The slab was cut from the bulk crystal, with 3 trilayers, of which the lowest is held. Its back is bare and relaxed. It keeps the lattice constants of r²SCAN+rVV10, and was relaxed again in each layer's own cell."}, "molecule": {"formula": "C₁₈H₃₉N", "smiles": "NCCCCCCCCCCCCCCCCCC", "R": "octadecyl"}, "equation": "R–NH₂ → RNH₂*", "notation": "* marks what is on the face, and a negative energy is downhill from the clean face and the gas. A tilt is from the face's normal, and the thickness runs from the clean face's highest atom to each molecule's highest, both other than H, and is averaged over the cell's molecules. The change of work function is that of the vacuum level over the face, against that under the slab. It leaves out band bending.", "layers": [{"molecules_per_nm²": 4.51, "area_per_molecule_Å²": 22.2, "molecules_in_the_cell": 2, "k_points": "3×3", "energy_of_the_equation_per_molecule_eV": {"rev-vdW-DF2": -2.39, "r²SCAN+rVV10": -2.54, "optB88-vdW": -3.09, "BEEF-vdW": -1.61}, "energy_per_area_in_rev-vdW-DF2_eV_per_nm²": -10.8, "change_of_work_function_eV": {"rev-vdW-DF2": -2.45, "r²SCAN+rVV10": -2.45, "optB88-vdW": -2.46, "BEEF-vdW": -2.43}, "tilt_of_each_tail_degrees": [41, 40], "thickness_Å": 18.7, "gauche_bonds_within_the_cell's_tails": 0, "each_molecule's_bonds_to_the_face_Å": ["N–Zr 2.50", "N–Zr 2.46"], "packings_relaxed_with_the_potential": 240, "DFT's_other_packings_above_it_eV_per_molecule": [0.0, 0.17]}, {"molecules_per_nm²": 2.25, "area_per_molecule_Å²": 44.3, "molecules_in_the_cell": 1, "k_points": "3×3", "energy_of_the_equation_per_molecule_eV": {"rev-vdW-DF2": -2.78, "r²SCAN+rVV10": -2.91, "optB88-vdW": -3.45, "BEEF-vdW": -2.18}, "energy_per_area_in_rev-vdW-DF2_eV_per_nm²": -6.3, "change_of_work_function_eV": {"rev-vdW-DF2": -1.38, "r²SCAN+rVV10": -1.38, "optB88-vdW": -1.38, "BEEF-vdW": -1.36}, "tilt_of_each_tail_degrees": [67], "thickness_Å": 10.5, "gauche_bonds_within_the_cell's_tails": 0, "each_molecule's_bonds_to_the_face_Å": ["N–Zr 2.42"], "packings_relaxed_with_the_potential": 240, "DFT's_other_packings_above_it_eV_per_molecule": [0.04, 0.07]}], "between_the_densities": {"molecules_per_nm²_with_the_lowest_energy_per_molecule": {"rev-vdW-DF2": 2.25, "r²SCAN+rVV10": 2.25, "optB88-vdW": 2.25, "BEEF-vdW": 2.25}, "one_density_is_within_0.05_eV_of_the_lowest_in_every_method": true, "energy_of_each_added_molecule_eV": {"from 2.25 to 4.51 per nm²": {"rev-vdW-DF2": -2.0, "r²SCAN+rVV10": -2.2, "optB88-vdW": -2.7, "BEEF-vdW": -1.0}}, "note": "An added molecule's energy is a small difference between two layers, which magnifies their errors several times."}, "structure_of_one_layer": {"molecules_per_nm²": 4.51, "cell_Å": [[6.32, 3.705, 0.0], [-5.65, 3.705, 0.0], [0.0, 0.0, 54.0]], "atoms_Å": ["O -3.97 3.23 1.00 held", "O 5.03 4.15 1.45 held", "O -1.21 4.24 1.54 held", "Zr -2.44 2.35 1.90 held", "O 2.58 4.36 1.93 held", "Zr 3.83 2.60 2.15 held", "Zr 0.66 3.83 2.43 held", "O 1.80 2.03 2.14 held", "Zr 0.59 0.35 2.43 held", "O 0.23 5.85 2.95 held", "O -0.56 2.26 3.15 held", "O -3.38 3.10 3.50 held", "O 3.78 2.98 4.15", "O 1.05 3.92 4.52", "O 0.24 0.31 4.76", "Zr -0.11 5.78 5.07", "O -1.41 4.18 5.18", "Zr -0.27 2.31 5.31", "Zr -3.35 3.61 5.53", "O -2.22 1.73 5.64", "Zr 2.82 3.83 5.78", "O 1.78 1.90 6.08", "O 1.65 5.68 6.31", "O 4.55 2.89 6.70", "O -0.25 2.86 7.35", "O -3.05 3.66 7.68", "O 2.48 3.78 7.91", "Zr 1.43 1.84 8.34", "O 0.18 0.18 8.56", "Zr 2.00 5.79 8.38", "Zr 4.49 3.31 8.75", "O 0.12 5.25 9.06", "Zr -1.21 3.54 9.03", "O -2.50 1.75 9.38", "O -2.39 5.46 9.40", "O 0.36 2.55 9.85", "N -1.34 4.15 11.45", "C -0.87 3.51 12.69", "C 0.66 3.45 12.84", "C 1.02 3.19 14.31", "C 2.51 3.14 14.64", "C 2.74 2.96 16.15", "C 4.21 2.90 16.58", "C 4.38 2.74 18.09", "C 5.84 2.68 18.54", "C 6.01 2.53 20.06", "C 7.47 2.48 20.50", "C 7.66 2.35 22.01", "C 9.12 2.30 22.45", "C 9.31 2.17 23.96", "C 10.77 2.12 24.39", "C 10.96 2.01 25.91", "C 12.43 1.94 26.34", "C 12.61 1.85 27.85", "C 14.08 1.75 28.27", "H -2.28 4.52 11.55", "H -0.74 4.95 11.22", "H -1.29 2.49 12.75", "H -1.26 4.06 13.57", "H 1.07 2.69 12.16", "H 1.10 4.41 12.52", "H 0.55 2.25 14.65", "H 0.55 3.98 14.93", "H 3.01 4.06 14.29", "H 3.00 2.31 14.09", "H 2.22 2.04 16.49", "H 2.24 3.79 16.68", "H 4.73 3.81 16.24", "H 4.71 2.06 16.06", "H 3.85 1.82 18.42", "H 3.87 3.58 18.60", "H 6.34 1.83 18.03", "H 6.36 3.59 18.20", "H 5.50 3.37 20.57", "H 5.48 1.62 20.40", "H 7.97 1.63 20.00", "H 7.99 3.38 20.14", "H 7.15 3.20 22.52", "H 7.13 1.44 22.37", "H 9.64 3.20 22.08", "H 9.62 1.44 21.94", "H 8.78 1.27 24.32", "H 8.81 3.03 24.46", "H 11.30 3.02 24.03", "H 11.27 1.26 23.90", "H 10.47 2.87 26.40", "H 10.43 1.11 26.28", "H 12.96 2.83 25.96", "H 12.91 1.07 25.85", "H 12.14 2.72 28.33", "H 12.06 0.97 28.23", "H 14.65 2.63 27.93", "H 14.56 0.86 27.84", "H 14.19 1.69 29.36", "N 4.94 3.71 11.14", "C 6.27 3.49 11.73", "C 6.29 3.39 13.25", "C 7.71 3.27 13.78", "C 7.82 3.07 15.30", "C 9.27 3.00 15.77", "C 9.46 2.83 17.27", "C 10.93 2.77 17.67", "C 11.15 2.62 19.18", "C 12.63 2.57 19.57", "C 12.84 2.43 21.08", "C 14.30 2.38 21.49", "C 14.50 2.25 23.00", "C 15.96 2.20 23.43", "C 16.16 2.08 24.94", "C 17.62 2.02 25.36", "C 17.84 1.92 26.87", "C 19.32 1.86 27.26", "C 19.56 1.79 28.76", "H 4.19 3.29 11.71", "H 4.73 4.71 11.05", "H 6.91 4.32 11.38", "H 6.70 2.55 11.31", "H 5.80 4.28 13.69", "H 5.68 2.52 13.58", "H 8.27 4.18 13.49", "H 8.22 2.42 13.27", "H 7.28 2.16 15.59", "H 7.30 3.91 15.81", "H 9.80 3.93 15.46", "H 9.79 2.18 15.24", "H 8.95 1.90 17.61", "H 8.96 3.66 17.80", "H 11.44 3.69 17.32", "H 11.42 1.93 17.14", "H 10.66 3.46 19.70", "H 10.64 1.71 19.54", "H 13.12 1.73 19.05", "H 13.14 3.49 19.21", "H 12.34 3.28 21.60", "H 12.32 1.52 21.44", "H 14.80 1.54 20.98", "H 14.82 3.29 21.13", "H 13.97 1.35 23.37", "H 14.00 3.11 23.51", "H 16.49 3.10 23.06", "H 16.46 1.34 22.93", "H 15.63 1.18 25.31", "H 15.66 2.94 25.44", "H 18.11 1.16 24.86", "H 18.15 2.92 24.98", "H 17.32 1.03 27.26", "H 17.37 2.79 27.37", "H 19.78 0.98 26.77", "H 19.84 2.74 26.83", "H 19.08 0.91 29.21", "H 19.15 2.68 29.27", "H 20.64 1.74 29.00"]}, "run_times": ["rev-vdW-DF2 relaxation of a molecule in VASP, with the learned potential PET-MAD-S choosing the steps, 2 runs (58 atoms): 467 to 495 s each on 32 vCPUs (AMD EPYC).", "single points of a molecule in VASP, in rev-vdW-DF2, optB88-vdW, BEEF-vdW (58 atoms): 461 s on 32 vCPUs (AMD EPYC).", "single points of a molecule in VASP, in r²SCAN+rVV10 (58 atoms): 605 s on 32 vCPUs (AMD EPYC).", "search over packings with the learned potential PET-MAD-S and D3, 6 runs (56 to 152 atoms): 229 to 1,309 s each on 32 vCPUs (AMD EPYC, Intel Xeon).", "rev-vdW-DF2 relaxation in VASP, with the learned potential PET-MAD-S choosing the steps, 6 runs (94 to 152 atoms): 769 to 1,497 s each on 32 vCPUs (AMD EPYC, Intel Xeon).", "rev-vdW-DF2 relaxation in VASP, with the learned potential PET-MAD-S choosing the steps, 3 runs (36 atoms): 1,026 to 1,502 s each on 16 vCPUs (AMD EPYC, Intel Xeon).", "single points in VASP, in rev-vdW-DF2, optB88-vdW, BEEF-vdW, 2 runs (94 to 152 atoms): 887 to 1,203 s each on 32 vCPUs (AMD EPYC).", "single points in VASP, in r²SCAN+rVV10, 3 runs (36 to 152 atoms): 782 to 1,499 s each on 32 vCPUs (AMD EPYC, Intel Xeon).", "single points in VASP, in rev-vdW-DF2, with spin, 2 runs (94 to 152 atoms): 746 to 1,078 s each on 32 vCPUs (AMD EPYC).", "single points in VASP, in rev-vdW-DF2, optB88-vdW, BEEF-vdW (36 atoms): 711 s on 16 vCPUs (AMD EPYC).", "search over packings with the learned potential PET-MAD-S and D3, 6 runs (46 to 94 atoms): 144 to 479 s each on 16 vCPUs (AMD EPYC, Intel Xeon)."]}